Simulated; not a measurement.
{"series": "Adsorption of compounds of B on hydroxylated α-Al₂O₃(0001), with 15.3 bridging OH per nm²", "what_changes": "the ligands", "about": "These values are gathered from the members' own records, and the series may have further members that aren't given here. A pair of members is compared in the methods that have both. The methods disagree on it if two put it in opposite orders, each by more than any stated margin, and it's otherwise too close to tell if one is within that margin. Signs are counted likewise. A percentage is null where the mean size is within the margin. Agreement between methods doesn't show that they're right.", "quantities": [{"quantity": "adsorption energy, in eV", "methods_and_checks": ["Plane-wave PAW DFT, with one adsorbate in a periodic slab's cell. A learned potential proposed the poses, r²SCAN+rVV10 relaxed the best, and the other functionals took its lowest structure, which they relaxed again on metals and left as it was elsewhere, so another form may be lower in them. Each value is for the lowest structure found in which the adsorbate stays whole, counted from the clean slab and the free adsorbate, and is negative for binding. A member that reacted in every start, or in effect in its lowest structure, is missing. Reactions weren't searched for and no barrier was calculated, so a member with no remark on a lower product may be only metastable too. Members can also differ in their cell, as each one's coverage shows, and unlike surfaces in their slab's thickness and in how fully they're ended."], "members": [{"member": "BH3", "note": "0.7 per nm²; B bonded to the surface's O at 1.58 Å; counted from the monomer, though its vapour can be largely dimers; its class is unchecked against measurements", "r²SCAN+rVV10": -1.7, "rev-vdW-DF2": -1.63, "RPBE-D3": -1.58, "HSE06-D3": -1.74, "ωB97M-V": -1.62}, {"member": "BF3", "note": "0.7 per nm²; B bonded to the surface's O at 1.54 Å, hydrogen-bonded; its class is unchecked against measurements", "r²SCAN+rVV10": -1.59, "rev-vdW-DF2": -1.41, "RPBE-D3": -1.27, "HSE06-D3": -1.48, "ωB97M-V": -1.55}, {"member": "BCl3", "note": "0.7 per nm²; B bonded to the surface's O at 1.47 Å, hydrogen-bonded, with 1 Al–O bond of the slab opened; its class is unchecked against measurements", "r²SCAN+rVV10": -1.49, "rev-vdW-DF2": -1.41, "RPBE-D3": -1.31, "HSE06-D3": -1.65, "ωB97M-V": -1.53}, {"member": "BBr3", "note": "0.7 per nm²; B bonded to the surface's O at 1.45 Å, hydrogen-bonded, with 1 Al–O bond of the slab opened; its class is unchecked against measurements", "r²SCAN+rVV10": -1.6, "rev-vdW-DF2": -1.51, "RPBE-D3": -1.45, "HSE06-D3": -1.85, "ωB97M-V": -1.64}, {"member": "BI3", "note": "0.7 per nm²; B bonded to the surface's O at 1.33 Å, hydrogen-bonded, with 1 Al–O and 1 O–H bonds of the slab opened; its class is unchecked against measurements", "r²SCAN+rVV10": -1.73, "rev-vdW-DF2": -1.65, "RPBE-D3": -1.57, "HSE06-D3": -2.05, "ωB97M-V": -1.7}, {"member": "BMe3", "note": "0.7 per nm²; B bonded to the surface's O at 1.70 Å; its class is unchecked against measurements", "r²SCAN+rVV10": -0.55, "rev-vdW-DF2": -0.49, "RPBE-D3": -0.51, "HSE06-D3": -0.6, "ωB97M-V": -0.6}, {"member": "BEt3", "note": "0.7 per nm²; no bond to the surface; its class is unchecked against measurements", "r²SCAN+rVV10": -0.75, "rev-vdW-DF2": -0.65, "RPBE-D3": -0.78, "HSE06-D3": -0.8, "ωB97M-V": -0.81}, {"member": "B(OEt)3", "note": "0.7 per nm²; hydrogen-bonded; its class is unchecked against measurements", "r²SCAN+rVV10": -1.02, "rev-vdW-DF2": -0.89, "RPBE-D3": -1.02, "HSE06-D3": -1.05, "ωB97M-V": -1.09}, {"member": "B(NMe2)3", "note": "0.7 per nm²; no bond to the surface; its class is unchecked against measurements", "r²SCAN+rVV10": -0.76, "rev-vdW-DF2": -0.64, "RPBE-D3": -0.79, "HSE06-D3": -0.81, "ωB97M-V": -0.84}, {"member": "B(OiPr)3", "note": "0.7 per nm²; hydrogen-bonded; its class is unchecked against measurements", "r²SCAN+rVV10": -0.96, "rev-vdW-DF2": -0.82, "RPBE-D3": -0.98, "HSE06-D3": -1.01, "ωB97M-V": -1.05}], "agreement": {"margin": 0.05, "all methods": {"on_each_member's_sign": {"agree": 10, "disagree": 0}, "on_each_pair's_order": {"agree": 39, "disagree": 2, "too_close_to_tell": 4}}, "rev-vdW-DF2 against r²SCAN+rVV10": {"on_each_member's_sign": {"agree": 10, "disagree": 0}, "on_each_pair's_order": {"agree": 41, "disagree": 0, "too_close_to_tell": 4}, "mean_difference": 0.105, "mean_absolute_difference_as_percent_of_the_mean_size": 8.6, "mean_absolute_difference_in_changes_between_members_as_percent_of_their_mean_size": 8.2}, "RPBE-D3 against r²SCAN+rVV10": {"on_each_member's_sign": {"agree": 10, "disagree": 0}, "on_each_pair's_order": {"agree": 40, "disagree": 0, "too_close_to_tell": 5}, "mean_difference": 0.089, "mean_absolute_difference_as_percent_of_the_mean_size": 8.6, "mean_absolute_difference_in_changes_between_members_as_percent_of_their_mean_size": 25.4}, "HSE06-D3 against r²SCAN+rVV10": {"on_each_member's_sign": {"agree": 10, "disagree": 0}, "on_each_pair's_order": {"agree": 39, "disagree": 2, "too_close_to_tell": 4}, "mean_difference": -0.089, "mean_absolute_difference_as_percent_of_the_mean_size": 9.1, "mean_absolute_difference_in_changes_between_members_as_percent_of_their_mean_size": 25.2}, "ωB97M-V against r²SCAN+rVV10": {"on_each_member's_sign": {"agree": 10, "disagree": 0}, "on_each_pair's_order": {"agree": 39, "disagree": 0, "too_close_to_tell": 6}, "mean_difference": -0.028, "mean_absolute_difference_as_percent_of_the_mean_size": 4.8, "mean_absolute_difference_in_changes_between_members_as_percent_of_their_mean_size": 12.3}}}]}